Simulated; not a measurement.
{"formula": "Cs2Rb3AtO6", "space_group": "C2/m", "property": "orbital make-up of the electronic states", "method": {"name": "r²SCAN, with Löwdin's projections of the states", "program": "our DFT code", "known_error": "In our tests on 61 crystals, our DFT code and VASP agreed within 0.05 eV on a centre and 1 point on a share nine times in ten, but another choice of orbitals often changes a share by 10 to 60% of itself, and typically moves a centre by 0.1 eV, or by 0.3 for an early metal's d and 0.7 for a metal's p."}, "notes": ["Our DFT code projects the states on free atoms' orbitals, made orthogonal by Löwdin's method, and our own script averages over energy, so counts and shares are approximate.", "A shell's centre is the mean energy of the middle 80% of its filled states, over all its element's atoms, and its marks are the means around their 10% and 90% points. Its count includes its share of the bonds, so a formally empty shell has one too.", "What a shell has below the lowest energy that is counted, as in the 2s bands of N, O and F, is left out, so its count can be short.", "Energies are from the valence-band top, and states are counted down to −12 eV, or −17 for Cs 5p and Rb 4p. A shell may have gaps between its marks, so its centre is a mean and needn't be a level. Weight in a distant band can pull a mark far out, and the centre too.", "The shares of the highest filled and the lowest empty state are means over any states that are degenerate with them. Those within 0.3 eV can differ, since a flatter band nearby can outweigh that state.", "The empty d shell of Cs isn't projected on, so the other atoms' shares take in part of that weight.", "These states are calculated without spin–orbit coupling, which would split At 6p, Cs 5p and Rb 4p.", "The remaining notes are on the crystal's structure and ground state.", "Nearly all the compounds of At from which the hull is built are copies of like elements' compounds, so a missing competing phase is likelier than usual.", "Spin–orbit coupling, left out unless a result names it, is strong in At. In our r²SCAN tests it raised four astatides' formation energies by 0.2 eV per At atom, lowered KAtF₄'s by as much, and narrowed the astatides' gaps by up to 0.9 eV.", "The gap in r²SCAN is typically 20 to 30% too narrow, by our tests."], "caution": "Some of these results are doubtful; see the notes after them.", "values": {"filled_shells": {"Cs 5p": {"electrons_per_atom": 5.9, "centre_eV": -7.68, "lower_mark_eV": -8.3, "upper_mark_eV": -7.3}, "Rb 4p": {"electrons_per_atom": 6.0, "centre_eV": -9.77, "lower_mark_eV": -10.5, "upper_mark_eV": -9.3}, "At 6p": {"electrons_per_atom": 1.6, "centre_eV": -4.6, "lower_mark_eV": -4.7, "upper_mark_eV": -4.5}, "O 2p": {"electrons_per_atom": 5.1, "centre_eV": -1.21, "lower_mark_eV": -4.2, "upper_mark_eV": -0.1}}, "shares_within_0.3_eV_of_the_valence_band_top_percent": {"O 2p": 97, "the rest": 3}, "shares_within_0.3_eV_of_the_conduction_band_bottom_percent": {"O 2p": 60, "the rest": 40}, "shares_of_the_highest_filled_state_percent": {"O 2p": 97, "the rest": 3}, "shares_of_the_lowest_empty_state_percent": {"O 2p": 53, "the rest": 47}}, "structure": {"cell": {"a": 6.894, "b": 11.811, "c": 6.851, "beta": 112.02}, "sites": [["Cs", "4g", 0, 0.3232, 0], ["Rb", "2a", 0, 0, 0], ["Rb", "4h", 0, 0.1653, 0.5], ["At", "2d", 0, 0.5, 0.5], ["O", "4i", 0.3289, 0, 0.6841], ["O", "8j", 0.1886, 0.3789, 0.6853]], "relaxed_in": "r²SCAN", "starting_structure": "a guess, made by putting other elements into another crystal's structure, with its cell estimated from like compounds, by learned potentials and a fit to DFT's volumes"}, "ground_state": {"method": "r²SCAN", "program": "our DFT code", "energy_above_hull_meV_per_atom": 0, "magnetic_order": "none"}, "notes_on_the_results": {"notes": ["The highest energy at which Cs 5p holds most of the states is −7.29 eV, and the next band begins 2.55 eV above that. The highest energy at which Rb 4p holds most of the states is −9.24 eV, and the next band begins 0.75 eV above that.", "The rest of the states lies in shells that aren't named, such as most elements' outer s, or in no orbital, as between the atoms. At the conduction-band bottom it is so large that the named shells are a poor description. Most metals' empty p shells aren't projected on, so their neighbours' counts and shares take in part of that weight."]}, "run_times": {"this_property": ["Our DFT code, r²SCAN single point with density of states (12 atoms, 100 k-points, 900-point k-mesh for the density of states): 38 s on 16 vCPUs (Intel Xeon)."]}}